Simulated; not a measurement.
{"series": "Wet etching by water, helped by H₃PO₄, with 3 further water molecules: Si(CH₃)₂ in a ring of O and SiH₂", "what_changes": "the ring's size", "about": "These values are gathered from the members' own records, and the series may have further members that aren't given here. A pair of members is compared in the methods that have both. The methods disagree on it if two put it in opposite orders, each by more than any stated margin, and it's otherwise too close to tell if one is within that margin. Signs are counted likewise. A percentage is null where the mean size is within the margin. Agreement between methods doesn't show that they're right.", "quantities": [{"quantity": "the free-energy barrier at 25 °C, in kJ/mol, as the largest rise from the separate reactants, their complex or an intermediate", "methods_and_checks": ["Each cluster is a free molecule, whose name gives the bond that breaks after a dash, or as atoms 1 and 2 of its SMILES, and one step's rate isn't a film's etch rate. The functionals' values are def2-TZVPD single points by PySCF 2.15.1, in SMD water unless another continuum is named, on B3LYP-D4's structures, which a learned potential proposed, and with B3LYP-D4's vibrations. Any CCSD(T) is Psi4 1.11's DLPNO, with MP2's correction to the basis limit and ωB97M-V's solvation. The separate reactants are the cluster alone, and the etchant with its waters, each at 1 mol/L but for water, which is pure. Every method's barrier is along the path whose top is the lowest found by ωB97M-V, though it may start from a minimum beside that path, and every method's highest free energy is on that same path, which needn't be the lowest by the other methods. These calculations missed their check against measurements. ωB97M-V's barriers are 13 kJ/mol (17%) off on average for molecules in water, and order 49 of 53 clearly different pairs rightly, but its differences are about as far off as the measured ones are large. Against films' etch rates it's 27 kJ/mol (30%) off for Si, Ge and their compounds, and 44 (54%) too low for metals' oxides. It orders only 24 of 35 clear pairs of films rightly, and wrongly makes nitride faster than silica in dilute HF, and Ge slower than Si in H₂O₂.", "Water's own path also runs in such a bath, so a barrier above water's doesn't mean that this etchant slows the step."], "members": [{"member": "Si(CH₃)₂–O in the ring Si(CH₃)₂O(SiH₂O)", "note": "Associative. Its record lists a doubt.", "ωB97M-V": 46.8, "PBE0-D3(BJ)": 44.1, "r²SCAN-D4": 40.7, "LC-ωPBE-D3(BJ)": 43.5, "ωB97M-V in C-PCM": 56.2}, {"member": "Si(CH₃)₂–O in the ring Si(CH₃)₂O(SiH₂O)₂", "note": "Direct.", "ωB97M-V": 93.2, "PBE0-D3(BJ)": 93.1, "r²SCAN-D4": 90.2, "LC-ωPBE-D3(BJ)": 90.1, "ωB97M-V in C-PCM": 99.1}, {"member": "Si(CH₃)₂–O in the ring Si(CH₃)₂O(SiH₂O)₃", "note": "Direct.", "ωB97M-V": 104.3, "PBE0-D3(BJ)": 104.3, "r²SCAN-D4": 104.6, "LC-ωPBE-D3(BJ)": 98.7, "ωB97M-V in C-PCM": 112.3}], "agreement": {"margin": 4.0, "all methods": {"on_each_member's_sign": {"agree": 3, "disagree": 0}, "on_each_pair's_order": {"agree": 3, "disagree": 0}}, "PBE0-D3(BJ) against ωB97M-V": {"on_each_member's_sign": {"agree": 3, "disagree": 0}, "on_each_pair's_order": {"agree": 3, "disagree": 0}, "mean_difference": -0.933, "mean_absolute_difference_as_percent_of_the_mean_size": 1.1, "mean_absolute_difference_in_changes_between_members_as_percent_of_their_mean_size": 4.7}, "r²SCAN-D4 against ωB97M-V": {"on_each_member's_sign": {"agree": 3, "disagree": 0}, "on_each_pair's_order": {"agree": 3, "disagree": 0}, "mean_difference": -2.93, "mean_absolute_difference_as_percent_of_the_mean_size": 3.8, "mean_absolute_difference_in_changes_between_members_as_percent_of_their_mean_size": 11.1}, "LC-ωPBE-D3(BJ) against ωB97M-V": {"on_each_member's_sign": {"agree": 3, "disagree": 0}, "on_each_pair's_order": {"agree": 3, "disagree": 0}, "mean_difference": -4.0, "mean_absolute_difference_as_percent_of_the_mean_size": 4.9, "mean_absolute_difference_in_changes_between_members_as_percent_of_their_mean_size": 4.3}, "ωB97M-V in C-PCM against ωB97M-V": {"on_each_member's_sign": {"agree": 3, "disagree": 0}, "on_each_pair's_order": {"agree": 3, "disagree": 0}, "mean_difference": 7.77, "mean_absolute_difference_as_percent_of_the_mean_size": 9.5, "mean_absolute_difference_in_changes_between_members_as_percent_of_their_mean_size": 6.1}}}, {"quantity": "the path's highest free energy above the separate reactants at 25 °C, in kJ/mol", "methods_and_checks": ["Each cluster is a free molecule, whose name gives the bond that breaks after a dash, or as atoms 1 and 2 of its SMILES, and one step's rate isn't a film's etch rate. The functionals' values are def2-TZVPD single points by PySCF 2.15.1, in SMD water unless another continuum is named, on B3LYP-D4's structures, which a learned potential proposed, and with B3LYP-D4's vibrations. Any CCSD(T) is Psi4 1.11's DLPNO, with MP2's correction to the basis limit and ωB97M-V's solvation. The separate reactants are the cluster alone, and the etchant with its waters, each at 1 mol/L but for water, which is pure. Every method's barrier is along the path whose top is the lowest found by ωB97M-V, though it may start from a minimum beside that path, and every method's highest free energy is on that same path, which needn't be the lowest by the other methods. These calculations missed their check against measurements. ωB97M-V's barriers are 13 kJ/mol (17%) off on average for molecules in water, and order 49 of 53 clearly different pairs rightly, but its differences are about as far off as the measured ones are large. Against films' etch rates it's 27 kJ/mol (30%) off for Si, Ge and their compounds, and 44 (54%) too low for metals' oxides. It orders only 24 of 35 clear pairs of films rightly, and wrongly makes nitride faster than silica in dilute HF, and Ge slower than Si in H₂O₂.", "Water's own path also runs in such a bath, so a barrier above water's doesn't mean that this etchant slows the step."], "members": [{"member": "Si(CH₃)₂–O in the ring Si(CH₃)₂O(SiH₂O)", "ωB97M-V": 46.8, "PBE0-D3(BJ)": 44.1, "r²SCAN-D4": 40.7, "LC-ωPBE-D3(BJ)": 43.5, "ωB97M-V in C-PCM": 56.2}, {"member": "Si(CH₃)₂–O in the ring Si(CH₃)₂O(SiH₂O)₂", "ωB97M-V": 93.2, "PBE0-D3(BJ)": 93.1, "r²SCAN-D4": 90.2, "LC-ωPBE-D3(BJ)": 90.1, "ωB97M-V in C-PCM": 99.1}, {"member": "Si(CH₃)₂–O in the ring Si(CH₃)₂O(SiH₂O)₃", "ωB97M-V": 104.3, "PBE0-D3(BJ)": 104.3, "r²SCAN-D4": 104.6, "LC-ωPBE-D3(BJ)": 98.7, "ωB97M-V in C-PCM": 112.3}], "agreement": {"margin": 4.0, "all methods": {"on_each_member's_sign": {"agree": 3, "disagree": 0}, "on_each_pair's_order": {"agree": 3, "disagree": 0}}, "PBE0-D3(BJ) against ωB97M-V": {"on_each_member's_sign": {"agree": 3, "disagree": 0}, "on_each_pair's_order": {"agree": 3, "disagree": 0}, "mean_difference": -0.933, "mean_absolute_difference_as_percent_of_the_mean_size": 1.1, "mean_absolute_difference_in_changes_between_members_as_percent_of_their_mean_size": 4.7}, "r²SCAN-D4 against ωB97M-V": {"on_each_member's_sign": {"agree": 3, "disagree": 0}, "on_each_pair's_order": {"agree": 3, "disagree": 0}, "mean_difference": -2.93, "mean_absolute_difference_as_percent_of_the_mean_size": 3.8, "mean_absolute_difference_in_changes_between_members_as_percent_of_their_mean_size": 11.1}, "LC-ωPBE-D3(BJ) against ωB97M-V": {"on_each_member's_sign": {"agree": 3, "disagree": 0}, "on_each_pair's_order": {"agree": 3, "disagree": 0}, "mean_difference": -4.0, "mean_absolute_difference_as_percent_of_the_mean_size": 4.9, "mean_absolute_difference_in_changes_between_members_as_percent_of_their_mean_size": 4.3}, "ωB97M-V in C-PCM against ωB97M-V": {"on_each_member's_sign": {"agree": 3, "disagree": 0}, "on_each_pair's_order": {"agree": 3, "disagree": 0}, "mean_difference": 7.77, "mean_absolute_difference_as_percent_of_the_mean_size": 9.5, "mean_absolute_difference_in_changes_between_members_as_percent_of_their_mean_size": 6.1}}}]}